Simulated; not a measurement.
{"material": "Pnma LaGaO₃(100) on Pnma SrHfO₃(001)", "family": "junctions of semiconductors and insulators", "design": {"substrate": "SrHfO3", "film": "LaGaO3", "fit": 1}, "method": "One abrupt interface between two stoichiometric slabs in vacuum, at 0 K, with the film strained to the substrate. Indices are on the axes of each space group's standard setting. Each crystal was relaxed beforehand in r²SCAN+rVV10 in VASP. The learned potential PET-MAD ranked its faces and endings, and with D3 chose the arrangement, and but for magnetic metals and some other magnets set the film's thinning and inner displacements and each slab's far face, which DFT holds as they are. r²SCAN+rVV10 in our DFT code (PAW, 480 eV, dipole correction) relaxed up to 6 Å on each side of the interface, and the same atoms of each slab alone, for up to three pairs of endings. The values are those of the pair with the highest work of separation less the cost of its two cuts, which is the potential's less what the bare slabs gain in DFT. Band edges are those of the unstrained bulk crystals in HSE06, plus any spin–orbit shift from r²SCAN in VASP, lined up by the atoms' potentials in each slab's middle, and followed to the interface along any field there.", "check_against_measurements": {"summary": "The valence offsets were compared with published measurements on 103 pairs, whatever face was measured, and the conduction offsets on 40, many of them derived from measured gaps. They were 0.91 and 0.93 eV off (root mean square). Half of the valence offsets were within 0.38 eV, but 19 missed by over 1 eV, and the worst by 3.9 eV. Sorted afterwards, those with a face that is said to be made neutral by a partly filled plane, or with a warning of a field, did no better than predicting no change, and those with a gap of over 6 eV were about 1.2 eV off. The work and the dipole are unchecked. About a fifth of the library was added after this comparison: most of its magnets, ordered alloys and semimetals, every crystal of over 24 atoms, and those with Pr, Nd or a noble gas.", "properties": {"valence offset": {"bar": "missed, with a mean error in a change of 0.92 eV, against a bar of 0.35 and 1.76 for predicting no change", "least_change_taken_as_resolved": "0.95 eV"}, "conduction offset": {"bar": "missed, with a mean error in a change of 0.70 eV, against a bar of 0.35 and 1.42 for predicting no change", "least_change_taken_as_resolved": "0.95 eV"}}}, "warnings": ["Nothing tests how far the two crystals would react in time, or whether this interface could be grown. Other faces, endings or oxygen contents can give very different values."], "caution": "Some of these results are doubtful; see the notes after them.", "substrate": {"formula": "SrHfO3", "space_group": "Pnma", "lattice_lengths_A": [5.779, 8.146, 5.761], "face": "(001)", "cells_in_the_ending": 1, "outer_planes_before_relaxing": "O, O at 0.4 Å, O at 1.2 Å, Sr₂Hf₂ at 1.6 Å (the cut goes through a plane of O₂, and leaves it partly filled, with O)", "on_the_relaxed_bare_face": "each element's outermost atom lies at a depth of 0.0 Å for O, 0.9 Å for Sr and 1.0 Å for Hf", "hse06_gap_eV": 5.74, "r2scan_rvv10_gap_without_spin_orbit_coupling_eV": 4.77, "spin_orbit_coupling_included": true, "bare_ionisation_energy_eV": 7.44, "bare_electron_affinity_eV": 1.69}, "film": {"formula": "LaGaO3", "space_group": "Pnma", "lattice_lengths_A": [5.491, 7.771, 5.51], "face": "(100)", "cells_in_the_ending": 1, "outer_planes_before_relaxing": "O₂, La₂Ga₂O₂ at 1.2 Å, O₄ at 2.6 Å (the cut goes through a plane of O₄, and leaves it partly filled, with O₂)", "on_the_relaxed_bare_face": "each element's outermost atom lies at a depth of 0.0 Å for O, 0.8 Å for La and 0.9 Å for Ga", "note": "The lattice lengths are the unstrained crystal's, and the bare levels the strained film's.", "hse06_gap_eV": 5.5, "r2scan_rvv10_gap_without_spin_orbit_coupling_eV": 4.46, "spin_orbit_coupling_included": true, "bare_ionisation_energy_eV": 7.49, "bare_electron_affinity_eV": 1.99}, "fit": "1 cell of LaGaO₃(100) on 1 of SrHfO₃(001), with [001] along [100], in 47.1 Å² and 140 atoms; the film is strained by +4.9% and +4.8% in the plane and −3.4% along its normal", "values": {"valence_offset_eV": 0.07, "conduction_offset_eV": -0.17, "work_of_separation_J_per_m2": 3.18, "shortest_distance_across_A": 1.94, "interface_dipole_eV": 0.12, "alignment": "between types I and II, as the two valence edges are nearly level"}, "standard_errors": {"work_of_separation_J_per_m2": 0.06, "valence_offset_eV": 0.04, "conduction_offset_eV": 0.04, "interface_dipole_eV": 0.09}, "definitions": {"valence_offset_eV": "The film's valence edge less the substrate's.", "conduction_offset_eV": "The film's conduction edge less the substrate's.", "work_of_separation_J_per_m2": "The energy to part the interface into two relaxed slabs, with the film still strained.", "shortest_distance_across_A": "The shortest distance between an atom of the substrate and one of the film.", "interface_dipole_eV": "How far joining raises the film's levels against the substrate's, from where a common vacuum level puts them.", "standard_errors": "Rough allowances for tied endings, a field in a slab, charge in r²SCAN's bands or a semimetal's gap on the k-mesh. They aren't statistical, and leave out the method's own error."}, "search": ["the learned potential PET-MAD, with D3's dispersion, relaxed 80 placings of 4 pairs of endings, and has a work of separation of 3.13 J/m² for this one", "SrHfO₃ ends, before relaxing and in one cell of its face, in O, O at 0.4 Å, O at 1.2 Å, Sr₂Hf₂ at 1.6 Å (the cut goes through a plane of O₂, and leaves it partly filled, with O)", "LaGaO₃ ends, before relaxing and in one cell of its face, in O₂, La₂Ga₂O₂ at 1.2 Å, O₄ at 2.6 Å (the cut goes through a plane of O₄, and leaves it partly filled, with O₂)"], "other_endings": ["in the same DFT with SrHfO₃ ending in O₂, O at 0.9 Å, Sr₂Hf₂ at 1.3 Å, O at 1.7 Å, which ranks 0.00 J/m² behind: valence offset −0.02 eV, conduction offset −0.26 eV, dipole +0.31 eV and work of separation 3.05 J/m², with a bare ionisation energy of 7.17 eV for SrHfO₃ and Ga–O nearest across (its joined cell's furthest atom, of O, moved 0.28 Å)", "in the same DFT with LaGaO₃ ending in O₂, La₂Ga₂O₂ at 1.5 Å, O₄ at 2.9 Å (the cut goes through a plane of O₄, and leaves it partly filled, with O₂), which ranks 0.00 J/m² behind: valence offset +0.11 eV, conduction offset −0.12 eV, dipole +0.21 eV and work of separation 3.21 J/m², with a bare ionisation energy of 7.53 eV for LaGaO₃ and Ga–O nearest across (its joined cell's furthest atom, of O, moved 0.31 Å)", "another pair of endings ties with the first, in this ranking or in the potential's alone, so its values could have come first"], "bonding": "shortest distance across 1.94 Å (Ga–O, the film's atom first); contacts within 1.17 times their covalent radii and 0.7 Å of both atoms' shortest: Ga–O 4.2 per nm² at 1.94–2.00 Å, O–Hf 4.2 per nm² at 2.07–2.10 Å, La–O 4.2 per nm² at 2.43–2.52 Å, O–Sr 10.6 per nm² at 2.63–2.90 Å", "structure": {"cell_A": [[5.779, 0.0, 0.0], [0.0, 8.146, 0.0], [0.0, 0.0, 51.2]], "symbols": "O O O Sr Hf Hf Sr O O O O O O Sr Hf Hf Sr O O O O O O Sr Hf Hf Sr O O O O O O Sr Hf Hf Sr O O O O O O Sr Hf Hf Sr O O O O O O Sr Hf Hf Sr O O O O O O Sr Hf Hf Sr O O O O O La O Ga Ga O La O O O O La O Ga Ga O La O O O O La O Ga Ga O La O O O O La O Ga Ga O La O O O O La O Ga Ga O La O O O O La O Ga Ga O La O O O O La O Ga Ga O La O O", "substrate_atoms": 70, "positions_from_the_learned_potential_A": [[3.83, 0.05, 6.56], [1.87, 3.99, 6.67], [0.08, 6.12, 7.25], [2.91, 2.06, 7.58], [5.47, 8.09, 7.59], [0.22, 4.11, 7.67], [2.81, 6.14, 7.48], [5.69, 2.03, 7.75], [4.09, 4.31, 8.77], [4.41, 7.78, 9.17], [1.13, 4.25, 9.4], [1.47, 7.96, 8.98], [2.85, 2.04, 10.12], [5.72, 6.14, 10.5], [2.87, 0.0, 10.49], [2.93, 4.07, 10.48], [0.11, 2.03, 10.48], [2.87, 6.1, 10.88], [4.52, 3.78, 11.76], [4.52, 0.29, 11.76], [1.63, 3.78, 12.12], [1.63, 0.29, 12.12], [0.08, 6.11, 12.99], [3.03, 2.04, 13.35], [0.0, 0.0, 13.38], [0.0, 4.07, 13.38], [2.75, 6.11, 13.41], [5.7, 2.04, 13.77], [4.15, 4.36, 14.64], [4.15, 7.85, 14.64], [1.26, 4.36, 15.0], [1.26, 7.85, 15.0], [2.81, 2.04, 15.87], [5.64, 6.11, 16.23], [2.89, 0.0, 16.26], [2.89, 4.07, 16.26], [0.14, 2.04, 16.29], [2.97, 6.11, 16.65], [4.52, 3.78, 17.52], [4.52, 0.29, 17.52], [1.63, 3.78, 17.88], [1.63, 0.29, 17.88], [0.08, 6.11, 18.75], [3.03, 2.04, 19.11], [0.0, 0.0, 19.14], [0.0, 4.07, 19.14], [2.75, 6.11, 19.17], [5.7, 2.04, 19.54], [4.15, 4.36, 20.4], [4.15, 7.85, 20.4], [1.27, 4.39, 20.76], [1.27, 7.83, 20.76], [2.76, 2.04, 21.61], [5.63, 6.11, 21.99], [2.89, 0.0, 22.03], [2.89, 4.07, 22.03], [0.15, 2.04, 22.03], [3.02, 6.11, 22.45], [4.53, 3.72, 23.25], [4.52, 0.35, 23.25], [1.61, 3.83, 23.63], [1.6, 0.25, 23.63], [5.68, 6.11, 24.56], [2.89, 2.04, 25.0], [5.74, 0.0, 24.88], [5.74, 4.07, 24.88], [2.76, 6.11, 25.02], [0.11, 2.04, 25.32], [4.08, 4.12, 26.11], [1.26, 7.79, 26.48], [5.09, 3.81, 44.64], [4.75, 0.05, 44.62], [5.71, 6.05, 43.77], [2.61, 2.18, 43.77], [3.22, 0.3, 43.67], [3.47, 3.86, 43.71], [3.35, 5.7, 43.56], [0.19, 1.98, 43.55], [1.18, 4.37, 42.43], [1.58, 7.84, 43.02], [4.22, 3.6, 41.98], [4.23, 0.4, 42.04], [2.78, 6.01, 41.24], [0.51, 1.93, 40.97], [5.73, 0.01, 40.87], [0.03, 4.03, 40.97], [5.41, 6.2, 41.04], [2.93, 2.02, 40.8], [1.63, 4.36, 39.77], [1.65, 7.8, 39.87], [4.55, 3.79, 39.43], [4.54, 0.29, 39.43], [5.77, 6.11, 38.36], [2.47, 2.04, 38.33], [2.88, 0.0, 38.28], [2.89, 4.07, 38.28], [3.3, 6.11, 38.23], [5.77, 2.04, 38.2], [1.22, 4.36, 37.13], [1.23, 7.86, 37.13], [4.12, 3.79, 36.77], [4.12, 0.29, 36.77], [2.89, 6.11, 35.7], [0.41, 2.04, 35.67], [5.78, 0.0, 35.62], [5.78, 4.07, 35.62], [5.36, 6.11, 35.58], [2.89, 2.04, 35.54], [1.66, 4.36, 34.48], [1.65, 7.86, 34.48], [4.55, 3.79, 34.12], [4.54, 0.29, 34.12], [5.77, 6.11, 33.05], [2.47, 2.04, 33.02], [2.88, 0.0, 32.97], [2.89, 4.07, 32.97], [3.3, 6.11, 32.92], [5.77, 2.04, 32.89], [1.24, 4.39, 31.81], [1.24, 7.83, 31.81], [4.12, 3.78, 31.47], [4.12, 0.28, 31.47], [2.83, 6.11, 30.39], [0.38, 2.04, 30.4], [5.77, 0.01, 30.34], [5.76, 4.08, 30.34], [5.39, 6.11, 30.26], [2.93, 2.04, 30.2], [1.62, 4.25, 29.16], [1.61, 7.95, 29.15], [4.55, 3.77, 28.8], [4.55, 0.3, 28.8], [5.7, 6.12, 27.81], [2.58, 2.03, 27.64], [2.88, 8.08, 27.63], [2.88, 4.15, 27.63], [3.26, 6.11, 27.88], [0.12, 2.04, 27.76], [1.26, 4.42, 26.49], [4.09, 8.09, 26.11]], "relaxed_positions_A": [[3.83, 0.05, 6.56], [1.87, 3.99, 6.67], [0.08, 6.12, 7.25], [2.91, 2.06, 7.58], [5.47, 8.09, 7.59], [0.22, 4.11, 7.67], [2.81, 6.14, 7.48], [5.69, 2.03, 7.75], [4.09, 4.31, 8.77], [4.41, 7.78, 9.17], [1.13, 4.25, 9.4], [1.47, 7.96, 8.98], [2.85, 2.04, 10.12], [5.72, 6.14, 10.5], [2.87, 0.0, 10.49], [2.93, 4.07, 10.48], [0.11, 2.03, 10.48], [2.87, 6.1, 10.88], [4.52, 3.78, 11.76], [4.52, 0.29, 11.76], [1.63, 3.78, 12.12], [1.63, 0.29, 12.12], [0.08, 6.11, 12.99], [3.03, 2.04, 13.35], [0.0, 0.0, 13.38], [0.0, 4.07, 13.38], [2.75, 6.11, 13.41], [5.7, 2.04, 13.77], [4.15, 4.36, 14.64], [4.15, 7.85, 14.64], [1.26, 4.36, 15.0], [1.26, 7.85, 15.0], [2.81, 2.04, 15.87], [5.64, 6.11, 16.23], [2.89, 0.0, 16.26], [2.89, 4.07, 16.26], [0.14, 2.04, 16.29], [2.97, 6.11, 16.65], [4.52, 3.78, 17.52], [4.52, 0.29, 17.52], [1.63, 3.78, 17.88], [1.63, 0.29, 17.88], [0.08, 6.11, 18.75], [3.03, 2.04, 19.11], [0.0, 0.0, 19.14], [0.0, 4.07, 19.14], [2.75, 6.11, 19.17], [5.7, 2.04, 19.54], [4.15, 4.36, 20.4], [4.15, 7.85, 20.4], [1.27, 4.39, 20.76], [1.27, 7.83, 20.76], [2.76, 2.04, 21.62], [5.63, 6.11, 21.99], [2.89, -0.0, 22.03], [2.89, 4.07, 22.03], [0.15, 2.04, 22.03], [3.02, 6.11, 22.45], [4.53, 3.72, 23.26], [4.53, 0.35, 23.26], [1.61, 3.84, 23.64], [1.6, 0.24, 23.63], [5.66, 6.11, 24.58], [2.9, 2.04, 24.98], [5.74, 0.0, 24.87], [5.74, 4.07, 24.87], [2.78, 6.11, 25.02], [0.13, 2.04, 25.31], [4.09, 4.11, 26.12], [1.26, 7.79, 26.48], [5.09, 3.81, 44.65], [4.75, 0.05, 44.62], [5.71, 6.05, 43.77], [2.62, 2.18, 43.78], [3.22, 0.3, 43.67], [3.47, 3.86, 43.71], [3.35, 5.7, 43.56], [0.19, 1.97, 43.55], [1.18, 4.37, 42.43], [1.58, 7.84, 43.02], [4.22, 3.6, 41.99], [4.23, 0.4, 42.05], [2.78, 6.01, 41.24], [0.51, 1.93, 40.97], [5.73, 0.0, 40.88], [0.03, 4.03, 40.97], [5.41, 6.2, 41.04], [2.93, 2.02, 40.8], [1.63, 4.36, 39.77], [1.65, 7.8, 39.87], [4.55, 3.79, 39.43], [4.54, 0.29, 39.43], [5.78, 6.11, 38.36], [2.47, 2.04, 38.33], [2.89, -0.0, 38.28], [2.89, 4.07, 38.28], [3.3, 6.11, 38.23], [5.78, 2.04, 38.2], [1.23, 4.36, 37.13], [1.23, 7.86, 37.13], [4.12, 3.78, 36.78], [4.12, 0.29, 36.77], [2.89, 6.11, 35.71], [0.41, 2.04, 35.67], [5.78, 0.0, 35.63], [5.78, 4.07, 35.63], [5.36, 6.11, 35.58], [2.89, 2.04, 35.55], [1.66, 4.36, 34.48], [1.65, 7.86, 34.48], [4.55, 3.79, 34.12], [4.54, 0.29, 34.12], [5.78, 6.11, 33.05], [2.47, 2.04, 33.02], [2.89, -0.0, 32.97], [2.89, 4.07, 32.97], [3.3, 6.11, 32.93], [5.78, 2.04, 32.89], [1.24, 4.39, 31.82], [1.24, 7.83, 31.82], [4.12, 3.78, 31.47], [4.12, 0.29, 31.47], [2.83, 6.11, 30.39], [0.39, 2.03, 30.4], [5.77, -0.0, 30.34], [5.77, 4.07, 30.34], [5.38, 6.11, 30.26], [2.93, 2.04, 30.2], [1.61, 4.27, 29.15], [1.61, 7.94, 29.15], [4.54, 3.76, 28.81], [4.54, 0.31, 28.81], [5.7, 6.11, 27.8], [2.56, 2.03, 27.65], [2.88, 8.08, 27.63], [2.88, 4.14, 27.63], [3.26, 6.11, 27.88], [0.11, 2.04, 27.74], [1.26, 4.43, 26.48], [4.09, 8.1, 26.12]], "largest_force_eV_per_A": 0.037}, "notes_on_the_results": {"warnings": ["SrHfO₃'s bare levels, and so the dipole, are those of its partly filled plane, and may be far from a real surface's. So may the line-up, where the crystals hardly bond.", "In the slab of LaGaO₃, the elements' potentials have shifted from the bulk's by amounts that differ by 0.29 eV, and their mean places its edges.", "LaGaO₃'s bare levels, and so the dipole, are those of its partly filled plane, and may be far from a real surface's. So may the line-up, where the crystals hardly bond.", "The joined cell has rearranged, moving an atom of O in LaGaO₃ by 3.0 Å, and another search could end elsewhere."]}, "run_times": ["structure search with the learned potential PET-MAD and D3 (140 atoms): 523 s on 16 vCPUs (AMD EPYC).", "r²SCAN+rVV10 potentials and edges of a bulk crystal in our DFT code, 2 runs (20 atoms): 6 to 13 s each on 16 vCPUs (AMD EPYC).", "HSE06 band edges of a bulk crystal in our DFT code, 2 runs (20 atoms): 12 to 32 s each on 60 vCPUs (AMD EPYC).", "r²SCAN+rVV10 relaxation of a slab in our DFT code, 7 runs (70 to 140 atoms): 91 to 576 s each on 16 vCPUs (Intel Xeon).", "r²SCAN+rVV10 single point of a slab in our DFT code, 7 runs (70 to 140 atoms): 38 to 410 s each on 16 vCPUs (Intel Xeon)."]}